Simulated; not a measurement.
{"material": "P4/mmm TiAl(110) on R-3m NaErS₂(10-14)", "family": "metals on semiconductors and insulators", "design": {"substrate": "NaErS2", "film": "TiAl", "fit": 1}, "method": "One abrupt interface between two stoichiometric slabs in vacuum, at 0 K, with the film strained to the substrate. Indices are on the axes of each space group's standard setting. Each crystal was relaxed beforehand in r²SCAN+rVV10 in VASP. The learned potential PET-MAD ranked its faces and endings, and with D3 chose the arrangement, and but for magnetic metals and some other magnets set the film's thinning and inner displacements and each slab's far face, which DFT holds as they are. r²SCAN+rVV10 in our DFT code (PAW, 480 eV, dipole correction) relaxed up to 6 Å on each side of the interface, and the same atoms of each slab alone, for up to three pairs of endings. The values are those of the pair with the highest work of separation less the cost of its two cuts, which is the potential's less what the bare slabs gain in DFT. Band edges are those of the unstrained bulk crystals in HSE06, plus any spin–orbit shift from r²SCAN in VASP, lined up by the atoms' potentials in each slab's middle, and followed to the interface along any field there.", "check_against_measurements": {"summary": "The barriers were compared with published measurements on 249 pairs, whatever face was measured and with a pair's two barriers related by its measured gap, and were 0.45 eV off for electrons and 0.53 for holes (root mean square), with the largest misses on wide gaps. Their differences between two substrates under one metal beat predicting none, though for electrons only narrowly without the gaps of over 5 eV, but those between two metals on one substrate didn't: they were 0.44 eV off against 0.38, though 70% of those measured at 0.2 eV or more had the right sign. The works were compared with those of 62 pairs, mostly from liquid drops on ceramics or glass and then raised by 28% (the median by which the solid metals' calculated surface energies exceed their liquids' measured surface tensions), and were 0.76 J/m² too high on average, most of all on nitrides, SiC and diamond, and their differences were worse than predicting none (1.04 against 0.54 J/m²). The dipole is unchecked. Where two metals' barriers were calculated to differ by 0.65 eV or more, the measured difference was typically a third of that, so a ranking of metals is the calculation's, and may not hold in real contacts. The 25 electron barriers that were calculated at 0.6 eV or less, with 1.5 eV or more for holes, were 0.5 eV too low on average. About a fifth of the library was added after this comparison: most of its magnets, ordered alloys and semimetals, every crystal of over 24 atoms, and those with Pr, Nd or a noble gas. Eleven electron barriers with those metals, seven of them Cr's, were then 0.77 eV off, or 0.43 without Cr on BN, which was 2.2 eV too low. Three more were stopped unfinished.", "properties": {"electron barrier": {"bar": "missed, with an error in a change of substrate of 0.63 eV, against a bar of 0.40 and 1.31 for predicting no change", "least_change_taken_as_resolved": "0.65 eV"}, "hole barrier": {"bar": "missed, with an error in a change of substrate of 0.80 eV, against a bar of 0.40 and 1.71 for predicting no change", "least_change_taken_as_resolved": "0.8 eV"}}, "failed": {"a barrier's change between two metals on one substrate": "an error of 0.44 eV, against a bar of 0.40 and 0.38 for predicting no change", "work of separation": "an error in a change of 1.04 J/m², against a bar of 0.45 and 0.54 for predicting no change"}}, "known_limit": "Against measurements of liquid metals on crystals with a gap, this method's works of separation did worse than predicting no change. They are those of ideal, clean faces, and can be many times the measured ones, above all on diamond, SiC and nitrides. Where our DFT code holds a lanthanide's 4f shell in the core, it uses pslibrary's PAW files with an added f projector. That projector was set by agreement with VASP, so a repeat in VASP isn't wholly independent.", "warnings": ["The 4f electrons of Er are held in the core, as for a trivalent atom, by pslibrary's PAW files with an added f projector that was set by agreement with VASP.", "Nothing tests how far the two crystals would react in time, or whether this interface could be grown. Other faces, endings or oxygen contents can give very different values."], "substrate": {"formula": "NaErS2", "space_group": "R-3m", "lattice_lengths_A": [3.914, 3.914, 19.637], "face": "(10-14)", "cells_in_the_ending": 1, "outer_planes_before_relaxing": "NaErS₂, NaErS₂ at 2.9 Å", "on_the_relaxed_bare_face": "each element's outermost atom lies at a depth of 0.0 Å for S, 0.1 Å for Na and 0.3 Å for Er", "hse06_gap_eV": 3.14, "r2scan_rvv10_gap_without_spin_orbit_coupling_eV": 2.64, "spin_orbit_coupling_included": true, "bare_ionisation_energy_eV": 5.76, "bare_electron_affinity_eV": 2.62}, "film": {"formula": "TiAl", "space_group": "P4/mmm", "lattice_lengths_A": [2.806, 2.806, 4.061], "face": "(110)", "cells_in_the_ending": 1, "outer_planes_before_relaxing": "TiAl, TiAl at 2.0 Å", "on_the_relaxed_bare_face": "each element's outermost atom lies at a depth of 0.0 Å for Al and 0.0 Å for Ti", "note": "The lattice lengths are the unstrained crystal's, and the bare levels the strained film's.", "bare_work_function_eV": 4.21}, "fit": "2 cells of TiAl(110) on 1 of NaErS₂(10-14), with [1-10] along [1-210], in 31.1 Å² and 52 atoms; the film is strained by −1.4% and −2.1% in the plane and +2.0% along its normal", "values": {"electron_barrier_eV": 0.67, "hole_barrier_eV": 2.47, "work_of_separation_J_per_m2": 1.53, "shortest_distance_across_A": 2.5, "interface_dipole_eV": 0.92}, "standard_errors": {}, "definitions": {"electron_barrier_eV": "The substrate's conduction edge less the Fermi level.", "hole_barrier_eV": "The Fermi level less the substrate's valence edge.", "work_of_separation_J_per_m2": "The energy to part the interface into two relaxed slabs, with the film still strained.", "shortest_distance_across_A": "The shortest distance between an atom of the substrate and one of the film.", "interface_dipole_eV": "How far joining raises the film's levels against the substrate's, from where a common vacuum level puts them."}, "search": ["the learned potential PET-MAD, with D3's dispersion, relaxed 32 placings, and has a work of separation of 1.69 J/m² for this one", "NaErS₂ ends, before relaxing and in one cell of its face, in NaErS₂, NaErS₂ at 2.9 Å", "TiAl ends, before relaxing and in one cell of its face, in TiAl, TiAl at 2.0 Å", "TiAl's (110) is (100) on the fcc-like axes that are often used for it", "the potential has no spin, and was given Y in place of Er"], "other_endings": [], "bonding": "shortest distance across 2.50 Å (Ti–S, the film's atom first); contacts within 1.17 times their covalent radii and 0.7 Å of both atoms' shortest: Ti–S 6.4 per nm² at 2.50–2.59 Å, Al–Er 3.2 per nm² at 2.93 Å, Al–Na 3.2 per nm² at 2.99 Å", "structure": {"cell_A": [[3.914, 0.0, 0.0], [0.0, 7.954, 0.0], [0.0, 0.0, 43.2]], "symbols": "S Na Er S S Na Er S S Na Er S S Na Er S S Na Er S S Na Er S S Na Er S Ti Al Ti Al Ti Al Ti Al Ti Al Ti Al Ti Al Ti Al Ti Al Ti Al Ti Al Ti Al", "substrate_atoms": 28, "positions_from_the_learned_potential_A": [[1.96, 6.4, 6.7], [0.0, 4.33, 6.82], [0.0, 0.22, 6.99], [1.96, 2.15, 6.9], [0.0, 0.38, 9.64], [1.96, 6.24, 9.63], [1.96, 2.31, 9.64], [3.91, 4.18, 9.73], [1.96, 2.35, 12.4], [0.0, 0.25, 12.48], [0.0, 4.23, 12.48], [1.96, 6.1, 12.56], [0.0, 4.28, 15.19], [1.96, 2.18, 15.27], [1.96, 6.15, 15.27], [0.0, 0.07, 15.35], [1.96, 6.21, 17.98], [0.0, 4.1, 18.06], [0.0, 0.13, 18.06], [1.96, 2.0, 18.14], [3.91, 0.17, 20.82], [1.96, 6.05, 20.84], [1.95, 2.07, 20.87], [3.91, 3.96, 20.94], [1.96, 2.11, 23.68], [3.91, 0.01, 23.58], [0.0, 4.06, 23.66], [1.96, 5.93, 23.77], [0.01, 2.03, 36.5], [1.97, 0.04, 36.5], [1.97, 2.03, 34.5], [0.01, 0.04, 34.53], [0.01, 2.03, 32.48], [1.97, 0.04, 32.49], [1.97, 2.03, 30.5], [0.01, 0.04, 30.48], [0.01, 2.02, 28.49], [1.97, 0.05, 28.42], [1.97, 2.07, 26.24], [0.01, 0.05, 26.6], [0.01, 6.01, 36.5], [1.97, 4.02, 36.5], [1.97, 6.01, 34.5], [0.01, 4.02, 34.53], [0.01, 6.01, 32.48], [1.97, 4.02, 32.49], [1.97, 6.01, 30.5], [0.01, 4.02, 30.47], [0.01, 6.02, 28.49], [1.97, 4.02, 28.44], [1.96, 5.97, 26.25], [0.01, 4.01, 26.63]], "relaxed_positions_A": [[1.96, 6.4, 6.7], [0.0, 4.33, 6.82], [0.0, 0.22, 6.99], [1.96, 2.15, 6.9], [0.0, 0.38, 9.64], [1.96, 6.24, 9.63], [1.96, 2.31, 9.64], [3.91, 4.18, 9.73], [1.96, 2.35, 12.4], [0.0, 0.25, 12.48], [0.0, 4.23, 12.48], [1.96, 6.1, 12.56], [0.0, 4.28, 15.19], [1.96, 2.18, 15.27], [1.96, 6.15, 15.27], [0.0, 0.07, 15.35], [1.96, 6.21, 17.98], [0.0, 4.1, 18.06], [0.0, 0.13, 18.06], [1.96, 2.0, 18.14], [3.92, 0.2, 20.77], [1.96, 6.04, 20.85], [1.96, 2.07, 20.87], [3.92, 3.93, 20.94], [1.96, 2.12, 23.62], [3.92, -0.0, 23.53], [0.0, 4.05, 23.63], [1.96, 5.9, 23.73], [0.0, 2.02, 36.46], [1.96, 0.03, 36.45], [1.97, 2.02, 34.45], [0.01, 0.03, 34.48], [0.01, 2.02, 32.44], [1.97, 0.03, 32.44], [1.97, 2.02, 30.44], [0.01, 0.03, 30.41], [0.01, 2.02, 28.43], [1.96, 0.04, 28.35], [1.96, 2.05, 26.21], [0.01, 0.04, 26.53], [0.0, 6.0, 36.46], [1.96, 4.01, 36.45], [1.97, 6.0, 34.45], [0.01, 4.01, 34.48], [0.01, 6.0, 32.44], [1.97, 4.01, 32.44], [1.97, 6.01, 30.44], [0.01, 4.01, 30.41], [0.01, 6.0, 28.42], [1.96, 4.01, 28.38], [1.96, 5.97, 26.22], [0.01, 4.0, 26.56]], "largest_force_eV_per_A": 0.012}, "run_times": ["structure search with the learned potential PET-MAD and D3 (52 atoms): 105 s on 16 vCPUs (AMD EPYC).", "r²SCAN+rVV10 potentials and edges of a bulk crystal in our DFT code (4 atoms): 5 s on 16 vCPUs (AMD EPYC).", "HSE06 band edges of a bulk crystal in our DFT code (4 atoms): 14 s on 16 vCPUs (AMD EPYC).", "r²SCAN+rVV10 relaxation of a slab in our DFT code, 3 runs (24 to 52 atoms): 41 to 74 s each on 16 vCPUs (Intel Xeon).", "r²SCAN+rVV10 single point of a slab in our DFT code, 3 runs (24 to 52 atoms): 26 to 76 s each on 16 vCPUs (Intel Xeon)."]}